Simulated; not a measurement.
{"series": "Thermal ALD from MoCl5 and SiH2I2", "what_changes": "the film or its face", "about": "These values are gathered from the members' own records, and the series may have further members that aren't given here. A pair of members is compared in the methods that have both. The methods disagree on it if two put it in opposite orders, each by more than any stated margin, and it's otherwise too close to tell if one is within that margin. Signs are counted likewise. A percentage is null where the mean size is within the margin. Agreement between methods doesn't show that they're right.", "quantities": [{"quantity": "the width of the film's window of self-limited growth up to 400 °C, in K (25 for each temperature in it)", "methods_and_checks": ["Our own mean-field simulations of thermal ALD on one face of the film, every 25 °C from 50 to 650 °C, with rate constants from plane-wave DFT: rev-vdW-DF2's structures and vibrations, and each functional's single points. Doses are 10 Pa of the precursor for 2 s and 100 Pa of each co-reactant for 10 s. optB88-vdW is close kin to rev-vdW-DF2, and RPBE has no dispersion, which can give a molecule a false barrier to landing. The model has only the film's own surface and buries free carbon only where a quantity says so, so it can miss the decomposition that ends a real window. It assumes that by-products never return, so that an uphill cycle can run, that a dose of Si or B limits itself, and that just one layer of a compound film can react in a cycle, and mixes freely. It also assumes that H and a co-reactant's own species don't crowd the precursor's, though in DFT's layers they do. Many windows rest on that, so a note gives rev-vdW-DF2's value with shared crowding where it differs. Each cycle has its own list of steps, whose choice can change a carbon-bearing precursor's growth hundreds of times, and decide whether there is any. A full layer can jam, since a step's products need their whole size in it, which can give a false lack of growth. Growth can be very sensitive to those sizes: making one residue 7% smaller cut one cycle's a hundredfold, and giving fragments that differ only in H their own sizes, in place of one, moved some onsets by over 200 K, in several functionals alike. Growth counts as the film's where it's near its composition, the precursor doesn't go on depositing with its residues, and no one foreign solid stays favoured, with over one atom a nm² of its foreign elements on the face, through all the doses (in unlimited growth, the precursor's) of the last cycle, or of most of the last ones where they swing. One usually is after some dose, so a real film may be impure. Growth doesn't count as self-limited where a longer dose of the precursor, or of a co-reactant with Al or Zn, was found to raise the deposit steeply, to several layers. All four functionals put every checked deposition from a halide, a carbonyl or RuO4 too far uphill, by about half of its enthalpy's mean size, so a lack of growth, or etching, may be false even where they agree. This model missed our pass mark against published processes (70% of each outcome right, and temperatures within 50 K, better than guessing their median and 75% in order). So did an earlier version, whose cases guided its changes. It ran at its own doses, on flat faces, and is fitted to no case, but wasn't built blind to any. Growth counted, self-limited or not, at any temperature that the paper tried, unless one foreign solid stayed favoured. The figures are rev-vdW-DF2's. Its new cases are too few for a pass. Of 6 processes that grew the metal, it grew it in 3, but all of those are just old cases with one more dose. In 6 that grew an oxide or a nitride, it grew no metal, but nothing else either. For 7 precursors, its temperatures of decomposition were a mean 219 K from the published ones (42% of the absolute temperature; +162 K with its sign), or 120 K (23%; +40 K) if their carbon can become graphite, against 85 K for guessing their median. Many of the published ones are only upper bounds, and one is disputed. On the old cases, which are no test of the changes, it grew the metal in 19 of the 24 that did (RPBE in 4, and rev-vdW-DF2 in 2 if every adsorbate crowds every other), and wrongly in 3 of the 11 that didn't. It was off by 78 K (16%; +58 K) in 18 lowest reported temperatures of growth, against 47 K for guessing, and by 267 K (50%; +255 K) in 8 of decomposition, or 126 K (24%; +37 K) with graphite, against 86 K. Temperatures outside 50 to 650 °C count as those ends, and without graphite 9 of the 15 precursors didn't decompose below 650 °C. Most of the processes that grew the metal burn the ligands of Ru, Rh or Ir, and none confirms the model's growth from a chloride, or of a silicide or an aluminide. The model also missed our pass mark on published processes for Co, Cu, Ni, Pt, W and four nitrides, with no silicide or aluminide among them. They were listed beforehand, but the model was then changed after runs on closely related cycles, and a few weren't calculated. In rev-vdW-DF2 it grew the metal in 13 of 15 that did (7 if every adsorbate crowds every other, and 4 in RPBE), though two of those were only a Cu precursor's own decomposition. The count stayed at 13 until more of nitrogen's steps were added, which made it 14, but that came after these results had been seen, so the gain is no test. It grew the metal in just 2 of 12 more that had been set aside as poorer tests. It grew a conducting nitride in 2 of 10 that did, and only from 450 °C. Of 28 that gave an oxide, another nitride or nothing, it wrongly grew the conductor in 11 (4 with that crowding), and nothing in 14. With O₂ or O₃ as the only co-reactant, all 12 processes of Co, Cu, Ni and W really gave oxides, but it gave the metal in 7. It was off by a mean 122 K (23% of the absolute temperature; +89 K with its sign) in 11 lowest reported temperatures of growth, most of all on the nitrides, against 79 K for guessing their median. In 11 temperatures of decomposition, many only bounds and none on Cu or Ni, it was off by 264 K (51%; +264 K), or 135 K (26%; +84 K) with graphite, against 66 K. Those figures count as 650 °C the 2 that didn't grow below that, and the 7 that didn't decompose (1 with graphite)."], "members": [{"member": "Mo₃Si(110)", "note": "MoCl4 leaves as fast as its vapour pressure in the model allows at 75 °C in optB88-vdW. That rate is an upper bound, and the pressure can be several powers of ten off, so any etching, onset or end of growth there is unsure. In rev-vdW-DF2 at 50 to 400 °C a dose converts or removes nearly all of the main solid in the one layer within reach, so with a deeper reach it might go on.", "rev-vdW-DF2": 0.0, "r²SCAN+rVV10": 0.0, "optB88-vdW": 0.0, "RPBE": 0.0}, {"member": "Mo₅Si₃(110)", "note": "MoCl4 leaves as fast as its vapour pressure in the model allows at 50 to 75 °C in optB88-vdW. That rate is an upper bound, and the pressure can be several powers of ten off, so any etching, onset or end of growth there is unsure. In rev-vdW-DF2 at 200 to 400 °C a dose converts or removes nearly all of the main solid in the one layer within reach, so with a deeper reach it might go on.", "rev-vdW-DF2": 0.0, "r²SCAN+rVV10": 0.0, "optB88-vdW": 0.0, "RPBE": 0.0}, {"member": "hexagonal MoSi₂(10-11)", "note": "At 250 °C in r²SCAN+rVV10; 250 °C in optB88-vdW the cycles don't settle, but swing, and their mean is given. Such swings need the model's uniform layer, and may not be real. In rev-vdW-DF2 at 300 to 400 °C a dose converts or removes nearly all of the main solid in the one layer within reach, so with a deeper reach it might go on. Near or below the simulated amounts of Cl* and I*, DFT's layers rebuild the face or react, so their saturation is unsure, and a real face may go on reacting.", "rev-vdW-DF2": 0.0, "r²SCAN+rVV10": 0.0, "optB88-vdW": 0.0, "RPBE": 0.0}, {"member": "tetragonal MoSi₂(110)", "note": "With shared crowding, 175 K. At 375 °C rev-vdW-DF2 favours solid MoCl2 after MoCl5, by 0.45 eV an atom. The model keeps such atoms on top, for another dose to remove, so a real film may be less pure, or that solid. MoCl4 leaves as fast as its vapour pressure in the model allows at 50 to 75 °C in optB88-vdW. That rate is an upper bound, and the pressure can be several powers of ten off, so any etching, onset or end of growth there is unsure. Up to 400 °C the film is etched as MoCl4 in only some functionals (375 to 400 °C in RPBE), so that may be their error. In rev-vdW-DF2 at 100 to 400 °C a dose converts or removes nearly all of the main solid in the one layer within reach, so with a deeper reach it might go on.", "rev-vdW-DF2": 75.0, "r²SCAN+rVV10": 0.0, "optB88-vdW": 100.0, "RPBE": 0.0}, {"member": "tetragonal MoSi₂(112)", "note": "In rev-vdW-DF2 at 200 to 400 °C a dose converts or removes nearly all of the main solid in the one layer within reach, so with a deeper reach it might go on. Near or below the simulated amounts of Cl* and Si*, DFT's layers rebuild the face or react, so their saturation is unsure, and a real face may go on reacting.", "rev-vdW-DF2": 0.0, "r²SCAN+rVV10": 0.0, "optB88-vdW": 0.0, "RPBE": 0.0}], "agreement": {"margin": 25.0, "all methods but RPBE": {"on_each_member's_sign": {"agree": 0, "disagree": 0, "too_close_to_tell": 5}, "on_each_pair's_order": {"agree": 0, "disagree": 0, "too_close_to_tell": 10}}, "all methods": {"on_each_member's_sign": {"agree": 0, "disagree": 0, "too_close_to_tell": 5}, "on_each_pair's_order": {"agree": 0, "disagree": 0, "too_close_to_tell": 10}}, "r²SCAN+rVV10 against rev-vdW-DF2": {"on_each_member's_sign": {"agree": 0, "disagree": 0, "too_close_to_tell": 5}, "on_each_pair's_order": {"agree": 0, "disagree": 0, "too_close_to_tell": 10}, "mean_difference": -15.0, "mean_absolute_difference_as_percent_of_the_mean_size": null, "mean_absolute_difference_in_changes_between_members_as_percent_of_their_mean_size": 100.0}, "optB88-vdW against rev-vdW-DF2": {"on_each_member's_sign": {"agree": 1, "disagree": 0, "too_close_to_tell": 4}, "on_each_pair's_order": {"agree": 4, "disagree": 0, "too_close_to_tell": 6}, "mean_difference": 5.0, "mean_absolute_difference_as_percent_of_the_mean_size": null, "mean_absolute_difference_in_changes_between_members_as_percent_of_their_mean_size": 33.3}, "RPBE against rev-vdW-DF2": {"on_each_member's_sign": {"agree": 0, "disagree": 0, "too_close_to_tell": 5}, "on_each_pair's_order": {"agree": 0, "disagree": 0, "too_close_to_tell": 10}, "mean_difference": -15.0, "mean_absolute_difference_as_percent_of_the_mean_size": null, "mean_absolute_difference_in_changes_between_members_as_percent_of_their_mean_size": 100.0}}}]}